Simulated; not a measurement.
{"formula": "Ba(AsF6)2", "space_group": "P1", "property": "lattice thermal conductivity", "of": {"temperature_K": 300}, "method": {"name": "the phonons' Boltzmann equation with three-phonon, four-phonon and isotope scattering, and wave-like tunnelling between branches, on forces from r²SCAN+rVV10", "program": "The DFT code, phono3py 4.13 and FourPhonon 1.3, with our own scripts for the force constants", "known_error": "Our test against measurement left out runs that failed such a check."}, "notes": ["The crystal is taken as perfectly ordered, and any mixing of its elements on one kind of site, as in a solid solution, would usually lower the conductivity, and greatly if their masses differ widely.", "An element's sites are numbered in the order in which the structure lists them.", "Wavevectors q are in the reciprocal axes of the conventional cell.", "The remaining notes are on the crystal's structure and ground state.", "The gap of a halide in r²SCAN+rVV10 is typically 25 to 35% too narrow, by our tests."], "caution": "Some of these results are doubtful; see the notes after them.", "structure": {"cell": {"a": 4.907, "b": 5.307, "c": 9.508, "alpha": 89.7, "beta": 104.37, "gamma": 117.48}, "sites": [["Ba", "1a", 0, 0, 0], ["As", "1a", 0.2495, 0.5433, 0.7354], ["As", "1a", 0.3627, 0.6747, 0.2629], ["F", "1a", 0.0426, 0.512, 0.0935], ["F", "1a", 0.3313, 0.8524, 0.8504], ["F", "1a", 0.1953, 0.2412, 0.6461], ["F", "1a", 0.1375, 0.4071, 0.348], ["F", "1a", 0.1862, 0.8836, 0.2862], ["F", "1a", 0.6294, 0.7476, 0.7139], ["F", "1a", 0.4489, 0.4612, 0.9035], ["F", "1a", 0.562, -0.0669, 0.1511], ["F", "1a", 0.5146, 0.4653, 0.2059], ["F", "1a", 0.676, 0.8453, 0.4116], ["F", "1a", 1.0668, 0.6446, 0.5895], ["F", "1a", 0.9018, 0.3549, 0.7907]], "relaxed_in": "r²SCAN+rVV10", "starting_structure": "a guess, made by putting other elements into another crystal's structure, and relaxing or resizing it with learned potentials"}, "values": {"conductivity_W_per_m_K": null}, "ground_state": {"method": "r²SCAN+rVV10", "program": "dft", "energy_above_hull_meV_per_atom": 0, "magnetic_order": "none"}, "notes_on_the_results": {"notes": ["The conductivity isn't settled, since much of the heat would pass by tunnelling between modes, which this method overestimates in a crystal of weakly bound layers, chains or molecules.", "The solution itself came to 0.51 W/(m K), as a mean over directions. That and the figures below may be far off, and count as no values. The force constants were fitted to the forces in 296 randomly displaced supercells, with Born charges found by perturbation theory with r²SCAN.", "By direction, the solution came to 0.56 W/(m K) along a, 0.56 along b and 0.48 along c, and its principal values are 0.42, 0.55 and 0.57. The lowest lies 26° from the normal to a and b. The lowest isn't settled, since much of it is tunnelling between modes, which this method overestimates across weakly bound layers or chains.", "The heat capacity is 2.30 MJ/(m³ K). In displacements as large as classical thermal motion's, the cubic forces are 15% of the harmonic ones. The strongest bonds set that figure, which says little of a loosely held atom. Over all the modes, most of which carry little heat, the phonons' widths are on average 7.8% of their frequencies, and would be 3.4% without four-phonon scattering. Four-phonon collisions make 28% of the scattering of those that carry the heat.", "Half of the heat is carried by phonons below 30 cm⁻¹, and nine tenths below 388, in a spectrum that reaches 782 and whose widest gap runs from 260 to 348. Half is carried by free paths of over 3.8 nm, in modes that hold 1.0% of the heat capacity. Half is carried by phonons that are faster than 1.4 km/s, and half by those that live longer than 2.4 ps. These medians follow whichever modes still carry the heat, so more scattering can raise them.", "By frequency, in steps of 50 cm⁻¹ from zero, the shares of the heat are 71, 10, 3, 0, 0, 0, 0, 8 and 4%, with 4% above 450. By branch, counted from the lowest at each wavevector, the first 6 carry 21, 27, 24, 4, 2 and 1%, and the other 39 together 21%.", "These are the 8 modes with the largest shares of the heat on this mesh of 495 wavevectors, each with its number of equivalent wavevectors, its frequency, speed and lifetime, and their joint share: branch 3 at q = (1/11, 0, 0), ×2, 20 cm⁻¹, 2.7 km/s, 6.8 ps, 2.5%; branch 3 at q = (1/11, −1/9, 0), ×2, 22 cm⁻¹, 2.8 km/s, 5.6 ps, 2.4%; branch 3 at q = (0, 1/9, 0), ×2, 25 cm⁻¹, 3.0 km/s, 4.5 ps, 2.1%; branch 3 at q = (0, 0, 1/5), ×2, 20 cm⁻¹, 2.5 km/s, 5.8 ps, 1.9%; branch 1 at q = (1/11, 0, 0), ×2, 4 cm⁻¹, 2.0 km/s, 9.5 ps, 1.8%; branch 2 at q = (0, 0, 1/5), ×2, 10 cm⁻¹, 1.4 km/s, 15 ps, 1.6%; branch 2 at q = (1/11, −1/9, 0), ×2, 14 cm⁻¹, 1.6 km/s, 11 ps, 1.5%; branch 1 at q = (1/11, −1/9, 0), ×2, 10 cm⁻¹, 1.5 km/s, 11 ps, 1.3%. The modes nearest Γ also stand for the longer waves that the mesh misses, so their shares, and those of the lowest frequencies, depend on the mesh. The four-phonon rates are sampled at random, so the lifetime and share of a mode that is scattered mostly that way can be far off.", "It would be 32% higher without four-phonon scattering, the same with one isotope of each element, and the same by relaxation times, which treat every collision as resisting the flow. Tunnelling between modes gives 46% of it, or 0.24 W/(m K), which is left out of the shares of the heat above. Our own correction for the longest sound waves, which phono3py's mesh samples poorly, gives 8% of the conductivity. In grains of 100 nm, whose walls scatter every phonon, it is 0.50 W/(m K), or 98% as much. That includes 0.24 W/(m K) of tunnelling, which was calculated again with the walls' scattering added to the modes' widths. Of the heat in those grains, tunnelling aside, half is carried below 32 cm⁻¹ and nine tenths below 390, and the lowest three branches carry 70%. Tunnelling isn't calculated again for the mean values without four-phonon scattering and with one isotope of each element, but is held at 0.24 W/(m K).", "By the fitted force constants, the lowest optical mode at Γ is 42 cm⁻¹, with 64% of its kinetic energy on F (12% on F10 and 11% on F4) and 33% on As (20% on As2 and 12% on As1); and the lowest mode of the waves that double the cell, at q = (0, 0, 1/2), is 10 cm⁻¹, with 45% of its kinetic energy on F, 29% on As (15% on As2 and 14% on As1) and 26% on Ba. Under 40 cm⁻¹ the fit can be off by tens of cm⁻¹, and can hide a weak instability. A mode can be low because its atoms are heavy, so these shares needn't show which atom is held most loosely.", "At 300 K its phonons are strongly damped. Heat then also shifts their frequencies, which is left out, and can change the value by a third or more.", "In its harmonic spectrum, by frozen waves, a mode at Γ or on the zone's boundary is too soft, beside the calculation's noise, to be sure of its frequency or that it's real.", "The remaining notes are on the crystal's structure and ground state.", "The crystal's relaxation moved far from the starting structure."]}, "run_times": {"this_property": ["Drawing of randomly displaced supercells: 5 s on 4 vCPUs (Intel Xeon).", "r²SCAN+rVV10 single point, 248 runs: from 4 s (45 atoms, 2×2×2 k-mesh) to 38 s (75 atoms, 2×2×2 k-mesh) on 16 vCPUs, summing to 49 min.", "r²SCAN+rVV10 single point, 52 runs: from 13 s (60 atoms, 3 k-points) to 31 s (45 atoms, 6 k-points) on 4 vCPUs (Intel Xeon), summing to 22 min.", "r²SCAN DFPT permittivity and Born charges with their ground state (15 atoms, 60 k-points, further k-points of its own for the field's response): 21 s on 16 vCPUs (Intel Xeon).", "phono3py and FourPhonon, phonon Boltzmann transport with three-phonon scattering and randomly sampled four-phonon processes, after a fit of force constants to given forces (15 atoms, 495 three-phonon q-points): 19 min on 32 vCPUs (AMD EPYC).", "Together these used 24 vCPU-hours."]}}